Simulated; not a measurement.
{"material": "perovskite SrTiO₃ with 1 Ca for Sr and 1 Hf for Ti in 8 formula units, with its cations in a quasi-random order, stress-free", "wanted": "its energy against competing phases", "series": ["perovskite SrTiO₃ with 1 M for Sr and 1 Hf for Ti in 8 formula units, with its cations in a quasi-random order, stress-free: M changes", "perovskite SrTiO₃ with 1 Ca for Sr and 1 M for Ti in 8 formula units, with its cations in a quasi-random order, stress-free: M changes", "perovskite SrTiO₃ with 1 Ca for Sr in 8 formula units, made neutral, with its cations in a quasi-random order, stress-free: what makes it neutral changes", "perovskite SrTiO₃ with n times 1 Ca for Sr and 1 Hf for Ti, with its cations in a quasi-random order, stress-free: the share changes", "perovskite ATiO₃ with 1 Ca for A and 1 Hf for Ti in 8 formula units, with its cations in a quasi-random order, stress-free: A changes"], "method": "Plane-wave PAW DFT in VASP 6.6.1 (a patched build, r10), at 0 K and without spin, in a neutral periodic cell, Sr₇CaTi₇HfO₂₄. It has a cutoff of 600 eV, mostly the GW potentials, a correction for Pulay stress, and 8 k-points, moved a quarter of a step off Γ. Its cations' order is the one in that cell whose pair correlations are nearest to a random alloy's. The learned potential PET-MAD searched for distortions from 34 shaken starts, and PBEsol relaxed its lowest 3 minima and went on from the lowest. Each functional relaxed the atoms and the lattice itself, and went on downhill wherever a vibration at Γ was unstable, alone or with a strain, whose stiffness was taken from the learned potential. So only distortions with this cell's period were tried. Each other phase has its own search and relaxations, in a cell and on a k-mesh of its own. HSE06's energies are for the r²SCAN+rVV10 structures, as PBEsol's on a fine k-mesh plus the hybrid's change from it on a coarse one.", "definitions": "A formula unit is that of the undoped host, SrTiO₃, with its share of any added or missing atoms. Energies have no zero-point or thermal part, and no surfaces. A cell's framework is the bonds of the cations on Ti's sites, up to 1.3 times each one's mean length. The cell counts as its phase while it keeps most of the ideal framework's bonds, gains few others, and keeps roughly its shape, so it may be tilted, distorted, or rebuilt around a dopant. Coordinations are Hoppe's effective ones. Other compounds of these elements, which weren't tried, may lie lower.", "known_errors": ["These energies have no check against measurements for such oxides.", "In four cases, finer k-meshes moved these energies by up to 1.5 meV per formula unit (6% of that difference), and HSE06's by up to 4 meV (1% of that one).", "A doped cell is one arrangement, and not an average over them. So the arrangement, and the cell's shape, can decide the sign of a change, and of a trend with the share.", "The learned potential slightly favours polar forms. Of the first 135 cells that were searched again from another seed, two ended lower, by 1 and 4 meV per formula unit. "], "a_formula_unit_could_split_into": {"perovskite SrTiO₃": 0.875, "perovskite CaHfO₃": 0.125}, "its energy over the compounds into which it could split, in meV per formula unit": {"r²SCAN+rVV10": 70.4, "PBEsol": 63.8, "LDA": 73.2, "HSE06": 66.0, "methods_agree_on_the_sign": "yes"}, "each_phase_in_r²SCAN+rVV10": {"perovskite": {"space_group": "P1", "a_b_c_A": [3.917, 3.915, 3.912], "volume_per_formula_unit_A3": 60.0, "mean_bond_A_and_coordination": {"Sr": [2.713, 10.6], "Ca": [2.612, 9.1], "Ti": [1.948, 5.8], "Hf": [2.049, 6.0]}, "framework's_bonds": {"ideal": 48, "lost": 0, "new": 0}, "largest_shift_from_an_ideal_site_A": 0.44, "HSE06_gap_eV": 3.73}, "perovskite SrTiO₃": {"space_group": "Cc", "a_b_c_A": [3.899, 3.899, 3.894], "volume_per_formula_unit_A3": 59.2, "mean_bond_A_and_coordination": {"Sr": [2.743, 11.7], "Ti": [1.949, 5.9]}, "framework's_bonds": {"ideal": 24, "lost": 0, "new": 0}, "largest_shift_from_an_ideal_site_A": 0.13, "HSE06_gap_eV": 3.49}, "perovskite CaHfO₃": {"space_group": "Pnma", "a_b_c_A": [3.98, 3.98, 3.971], "volume_per_formula_unit_A3": 62.87, "mean_bond_A_and_coordination": {"Ca": [2.443, 6.4], "Hf": [2.079, 6.0]}, "framework's_bonds": {"ideal": 24, "lost": 0, "new": 0}, "largest_shift_from_an_ideal_site_A": 0.62, "HSE06_gap_eV": 6.17}}, "run_times": ["a search with the learned potential PET-MAD, 3 runs (20 to 40 atoms): 56 to 322 s each on 16 vCPUs (AMD EPYC, Intel Xeon).", "PBEsol relaxation in VASP, 4 runs (40 atoms): 252 to 483 s each on 32 vCPUs (AMD EPYC, Intel Xeon).", "PBEsol forces on displaced atoms in VASP, 13 runs (40 atoms): 1,353 to 2,590 s each on 32 vCPUs (AMD EPYC, Intel Xeon).", "r²SCAN+rVV10 relaxation in VASP (40 atoms): 1,429 s on 32 vCPUs (AMD EPYC).", "PBEsol permittivity and Born charges by perturbation theory in VASP, 2 runs (40 atoms): 1,644 to 1,785 s each on 32 vCPUs (AMD EPYC, Intel Xeon).", "r²SCAN+rVV10 forces on displaced atoms in VASP, 9 runs (40 atoms): 813 to 1,435 s each on 32 vCPUs (AMD EPYC, Intel Xeon).", "r²SCAN+rVV10 relaxation under constant forces in VASP, 6 runs (40 atoms): 736 to 1,735 s each on 32 vCPUs (AMD EPYC, Intel Xeon).", "r²SCAN+rVV10 levels on a fine mesh in VASP (40 atoms): 945 s on 32 vCPUs (AMD EPYC).", "PBEsol relaxation under constant forces in VASP, 2 runs (40 atoms): 541 to 828 s each on 32 vCPUs (AMD EPYC, Intel Xeon).", "PBEsol levels on a fine mesh in VASP, 2 runs (40 atoms): 588 to 642 s each on 32 vCPUs (AMD EPYC).", "LDA relaxation in VASP (40 atoms): 566 s on 32 vCPUs (AMD EPYC).", "LDA forces on displaced atoms in VASP, 8 runs (40 atoms): 161 to 1,132 s each on 32 vCPUs (AMD EPYC, Intel Xeon).", "LDA permittivity and Born charges by perturbation theory in VASP (40 atoms): 1,314 s on 32 vCPUs (AMD EPYC).", "LDA relaxation under constant forces in VASP, 3 runs (40 atoms): 664 to 1,211 s each on 32 vCPUs (AMD EPYC, Intel Xeon).", "LDA levels on a fine mesh in VASP (40 atoms): 383 s on 32 vCPUs (Intel Xeon).", "HSE06 single point in VASP, 3 runs (20 to 40 atoms): 371 to 1,439 s each on 32 vCPUs (AMD EPYC).", "dielectric-dependent hybrid single point in VASP (40 atoms): 1,628 s on 32 vCPUs (AMD EPYC).", "PBEsol relaxation in VASP, 4 runs (20 atoms): 111 to 316 s each on 16 vCPUs (AMD EPYC).", "PBEsol forces on displaced atoms in VASP, 4 runs (20 atoms): 459 to 1,289 s each on 16 vCPUs (AMD EPYC, Intel Xeon).", "r²SCAN+rVV10 relaxation in VASP, 3 runs (20 atoms): 293 to 1,237 s each on 16 vCPUs (AMD EPYC).", "PBEsol permittivity and Born charges by perturbation theory in VASP, 2 runs (20 atoms): 519 to 1,308 s each on 16 vCPUs (AMD EPYC).", "r²SCAN+rVV10 forces on displaced atoms in VASP, 5 runs (20 atoms): 593 to 840 s each on 16 vCPUs (AMD EPYC).", "LDA relaxation in VASP, 2 runs (20 atoms): 231 to 856 s each on 16 vCPUs (AMD EPYC).", "LDA forces on displaced atoms in VASP, 4 runs (20 atoms): 135 to 367 s each on 16 vCPUs (AMD EPYC).", "PBEsol levels on a fine mesh in VASP, 2 runs (20 atoms): 176 to 204 s each on 16 vCPUs (AMD EPYC)."]}